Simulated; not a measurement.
{"series": "Adsorption of W(CO)6 on NHx-ended nitrides", "what_changes": "the nitride", "about": "These values are gathered from the members' own records, and the series may have further members that aren't given here. A pair of members is compared in the methods that have both. The methods disagree on it if two put it in opposite orders, each by more than any stated margin, and it's otherwise too close to tell if one is within that margin. Signs are counted likewise. A percentage is null where the mean size is within the margin. Agreement between methods doesn't show that they're right.", "quantities": [{"quantity": "adsorption energy, in eV", "methods_and_checks": ["Plane-wave PAW DFT, with one adsorbate in a periodic slab's cell. A learned potential proposed the poses, r²SCAN+rVV10 relaxed the best, and the other functionals took its lowest structure, which they relaxed again on metals and left as it was elsewhere, so another form may be lower in them. Each value is for the lowest structure found in which the adsorbate stays whole, counted from the clean slab and the free adsorbate, and is negative for binding. A member that reacted in every start, or in effect in its lowest structure, is missing. Reactions weren't searched for and no barrier was calculated, so a member with no remark on a lower product may be only metastable too. Members can also differ in their cell, as each one's coverage shows, and unlike surfaces in their slab's thickness and in how fully they're ended."], "members": [{"member": "AlN(0001), with NH₂ on three in four of the top Al atoms and NH₃ on the rest", "note": "1.0 per nm²; no bond to the surface; its class is unchecked against measurements", "r²SCAN+rVV10": -0.49, "rev-vdW-DF2": -0.37, "RPBE-D3": -0.49, "HSE06-D3": -0.52, "ωB97M-V": -0.55}, {"member": "β-Si₃N₄(0001) with 6.0 NH₂ and 6.0 NH per nm²", "note": "0.7 per nm²; no bond to the surface; the search also met a lower product of a reaction, at -0.48 eV in r²SCAN+rVV10; its class is unchecked against measurements", "r²SCAN+rVV10": -0.43, "rev-vdW-DF2": -0.33, "RPBE-D3": -0.43, "HSE06-D3": -0.5, "ωB97M-V": -0.45}, {"member": "TiN(111), with a full layer of NH in the places of the next N", "note": "1.1 per nm²; no bond to the surface; its class is unchecked against measurements", "r²SCAN+rVV10": -0.47, "rev-vdW-DF2": -0.38, "vdW-DF2": -0.43}, {"member": "GaN(0001), with NH₂ on three in four of the top Ga atoms and NH₃ on the rest", "note": "1.0 per nm²; no bond to the surface; its class is unchecked against measurements", "r²SCAN+rVV10": -0.48, "rev-vdW-DF2": -0.36, "RPBE-D3": -0.43, "HSE06-D3": -0.51, "ωB97M-V": -0.51}, {"member": "θ-TaN(0001), with a full layer of NH in the places of the next N", "note": "1.1 per nm²; no bond to the surface; its class is unchecked against measurements", "r²SCAN+rVV10": -0.47, "rev-vdW-DF2": -0.36, "vdW-DF2": -0.43}], "agreement": {"margin": 0.05, "all methods": {"on_each_member's_sign": {"agree": 5, "disagree": 0}, "on_each_pair's_order": {"agree": 0, "disagree": 0, "too_close_to_tell": 10}}, "rev-vdW-DF2 against r²SCAN+rVV10": {"on_each_member's_sign": {"agree": 5, "disagree": 0}, "on_each_pair's_order": {"agree": 0, "disagree": 0, "too_close_to_tell": 10}, "mean_difference": 0.108, "mean_absolute_difference_as_percent_of_the_mean_size": 23.1, "mean_absolute_difference_in_changes_between_members_as_percent_of_their_mean_size": null}, "RPBE-D3 against r²SCAN+rVV10": {"on_each_member's_sign": {"agree": 3, "disagree": 0}, "on_each_pair's_order": {"agree": 1, "disagree": 0, "too_close_to_tell": 2}, "mean_difference": 0.0167, "mean_absolute_difference_as_percent_of_the_mean_size": 3.6, "mean_absolute_difference_in_changes_between_members_as_percent_of_their_mean_size": null}, "HSE06-D3 against r²SCAN+rVV10": {"on_each_member's_sign": {"agree": 3, "disagree": 0}, "on_each_pair's_order": {"agree": 0, "disagree": 0, "too_close_to_tell": 3}, "mean_difference": -0.0433, "mean_absolute_difference_as_percent_of_the_mean_size": 9.3, "mean_absolute_difference_in_changes_between_members_as_percent_of_their_mean_size": null}, "ωB97M-V against r²SCAN+rVV10": {"on_each_member's_sign": {"agree": 3, "disagree": 0}, "on_each_pair's_order": {"agree": 1, "disagree": 0, "too_close_to_tell": 2}, "mean_difference": -0.0367, "mean_absolute_difference_as_percent_of_the_mean_size": 7.9, "mean_absolute_difference_in_changes_between_members_as_percent_of_their_mean_size": null}, "vdW-DF2 against r²SCAN+rVV10": {"on_each_member's_sign": {"agree": 2, "disagree": 0}, "on_each_pair's_order": {"agree": 0, "disagree": 0, "too_close_to_tell": 1}, "mean_difference": 0.04, "mean_absolute_difference_as_percent_of_the_mean_size": 8.5, "mean_absolute_difference_in_changes_between_members_as_percent_of_their_mean_size": null}}}]}